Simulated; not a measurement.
{"series": "Adsorption of compounds of Mo on α-cristobalite SiO₂(101) with 2.4 OSiMe₃ and 2.4 OH per nm², beyond DFT", "what_changes": "the ligands", "about": "These values are gathered from the members' own records, and the series may have further members that aren't given here. A pair of members is compared in the methods that have both. The methods disagree on it if two put it in opposite orders, each by more than any stated margin, and it's otherwise too close to tell if one is within that margin. Signs are counted likewise. A percentage is null where the mean size is within the margin. Agreement between methods doesn't show that they're right.", "quantities": [{"quantity": "adsorption energy, in eV", "methods_and_checks": ["Plane-wave PAW DFT, with one adsorbate in a periodic slab's cell. A learned potential proposed the poses, r²SCAN+rVV10 relaxed the best, and the other functionals took its lowest structure, which they relaxed again on metals and left as it was elsewhere, so another form may be lower in them. Each value is for the lowest structure found in which the adsorbate stays whole, counted from the clean slab and the free adsorbate, and is negative for binding. A member that reacted in every start, or in effect in its lowest structure, is missing. Reactions weren't searched for and no barrier was calculated, so a member with no remark on a lower product may be only metastable too. Members can also differ in their cell, as each one's coverage shows, and unlike surfaces in their slab's thickness and in how fully they're ended. The methods beyond DFT are single points on r²SCAN+rVV10's structures. The RPA takes the whole slab and PBEsol's orbitals, and rSE adds renormalised single excitations. A CCSD(T)-corrected value is RPA+rSE's on the slab, or failing that r²SCAN+rVV10's, plus CCSD(T)'s difference from it on a capped cluster."], "members": [{"member": "MoOCl4", "note": "0.6 per nm²; no bond to the surface, reaching below the outermost atoms; in r²SCAN+rVV10 its class is unchecked against measurements; in CCSD(T) its class is unchecked against measurements", "CCSD(T)-corrected": -0.55, "RPA+rSE": -0.61, "RPA": -0.39, "r²SCAN+rVV10": -0.56, "rev-vdW-DF2": -0.48, "RPBE-D3": -0.55, "HSE06-D3": -0.68, "ωB97M-V": -0.61}, {"member": "MoF6", "note": "0.6 per nm²; no bond to the surface, reaching below the outermost atoms; in r²SCAN+rVV10 its class is unchecked against measurements; in CCSD(T) its class is unchecked against measurements", "CCSD(T)-corrected": -0.38, "RPA+rSE": -0.45, "RPA": -0.18, "r²SCAN+rVV10": -0.4, "rev-vdW-DF2": -0.23, "RPBE-D3": -0.27, "HSE06-D3": -0.37, "ωB97M-V": -0.35}, {"member": "Mo(CO)6", "note": "0.6 per nm²; no bond to the surface, reaching below the outermost atoms; in r²SCAN+rVV10 its class is unchecked against measurements; in CCSD(T) its class is unchecked against measurements", "CCSD(T)-corrected": -0.51, "RPA+rSE": -0.51, "RPA": -0.42, "r²SCAN+rVV10": -0.5, "rev-vdW-DF2": -0.41, "RPBE-D3": -0.51, "HSE06-D3": -0.55, "ωB97M-V": -0.54}], "agreement": {"margin": 0.05, "all methods": {"on_each_member's_sign": {"agree": 3, "disagree": 0}, "on_each_pair's_order": {"agree": 2, "disagree": 0, "too_close_to_tell": 1}}, "RPA+rSE against CCSD(T)-corrected": {"on_each_member's_sign": {"agree": 3, "disagree": 0}, "on_each_pair's_order": {"agree": 2, "disagree": 0, "too_close_to_tell": 1}, "mean_difference": -0.0433, "mean_absolute_difference_as_percent_of_the_mean_size": 9.0, "mean_absolute_difference_in_changes_between_members_as_percent_of_their_mean_size": 41.2}, "RPA against CCSD(T)-corrected": {"on_each_member's_sign": {"agree": 3, "disagree": 0}, "on_each_pair's_order": {"agree": 2, "disagree": 0, "too_close_to_tell": 1}, "mean_difference": 0.15, "mean_absolute_difference_as_percent_of_the_mean_size": 31.3, "mean_absolute_difference_in_changes_between_members_as_percent_of_their_mean_size": 64.7}, "r²SCAN+rVV10 against CCSD(T)-corrected": {"on_each_member's_sign": {"agree": 3, "disagree": 0}, "on_each_pair's_order": {"agree": 2, "disagree": 0, "too_close_to_tell": 1}, "mean_difference": -0.00667, "mean_absolute_difference_as_percent_of_the_mean_size": 2.8, "mean_absolute_difference_in_changes_between_members_as_percent_of_their_mean_size": 17.6}, "rev-vdW-DF2 against CCSD(T)-corrected": {"on_each_member's_sign": {"agree": 3, "disagree": 0}, "on_each_pair's_order": {"agree": 2, "disagree": 0, "too_close_to_tell": 1}, "mean_difference": 0.107, "mean_absolute_difference_as_percent_of_the_mean_size": 22.2, "mean_absolute_difference_in_changes_between_members_as_percent_of_their_mean_size": 47.1}, "RPBE-D3 against CCSD(T)-corrected": {"on_each_member's_sign": {"agree": 3, "disagree": 0}, "on_each_pair's_order": {"agree": 2, "disagree": 0, "too_close_to_tell": 1}, "mean_difference": 0.0367, "mean_absolute_difference_as_percent_of_the_mean_size": 7.6, "mean_absolute_difference_in_changes_between_members_as_percent_of_their_mean_size": 64.7}, "HSE06-D3 against CCSD(T)-corrected": {"on_each_member's_sign": {"agree": 3, "disagree": 0}, "on_each_pair's_order": {"agree": 2, "disagree": 0, "too_close_to_tell": 1}, "mean_difference": -0.0533, "mean_absolute_difference_as_percent_of_the_mean_size": 12.5, "mean_absolute_difference_in_changes_between_members_as_percent_of_their_mean_size": 82.4}, "ωB97M-V against CCSD(T)-corrected": {"on_each_member's_sign": {"agree": 3, "disagree": 0}, "on_each_pair's_order": {"agree": 2, "disagree": 0, "too_close_to_tell": 1}, "mean_difference": -0.02, "mean_absolute_difference_as_percent_of_the_mean_size": 8.3, "mean_absolute_difference_in_changes_between_members_as_percent_of_their_mean_size": 52.9}}}]}